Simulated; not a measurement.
{"formula": "Sr3GdSb3", "space_group": "Cc", "property": "orbital make-up of the electronic states", "method": {"name": "r²SCAN+rVV10, with Löwdin's projections of the states", "program": "our DFT code", "known_error": "In our tests on 61 crystals, our DFT code and VASP agreed within 0.05 eV on a centre and 1 point on a share nine times in ten, but another choice of orbitals often changes a share by 10 to 60% of itself, and typically moves a centre by 0.1 eV, or by 0.3 for an early metal's d and 0.7 for a metal's p."}, "notes": ["Our DFT code projects the states on free atoms' orbitals, made orthogonal by Löwdin's method, and our own script averages over energy, so counts and shares are approximate.", "A shell's centre is the mean energy of the middle 80% of its filled states, over all its element's atoms, and its marks are the means around their 10% and 90% points. Its count includes its share of the bonds, so a formally empty shell has one too.", "r²SCAN puts Gd's filled 4f states about 3 eV too high, and its empty ones too low.", "Energies are from the valence-band top, and states are counted down to −12 eV, or −17 for Gd 5d, Sb 5s and Sb 5p. A shell may have gaps between its marks, so its centre is a mean and needn't be a level. Weight in a distant band can pull a mark far out, and the centre too.", "The shares of the highest filled and the lowest empty state are means over any states that are degenerate with them. Those within 0.3 eV can differ, since a flatter band nearby can outweigh that state.", "The rest of the states lies in shells that aren't named, such as most elements' outer s, or in no orbital, as between the atoms. Most metals' empty p shells aren't projected on, so their neighbours' counts and shares take in part of that weight.", "The empty d shell of Sr is projected on for the shares, and not for the counts.", "The d shells of Sr and Gd are wide enough to take in part of the neighbours' states, so their weight in the filled states can be too high.", "These states are calculated without spin–orbit coupling, which would split Gd 4f and Sb 5p.", "The remaining notes are on the crystal's structure and ground state.", "Without spin–orbit coupling, a narrow gap in r²SCAN+rVV10 of a compound of Sb, Te, Hg or Tl can be too wide as well as too narrow.", "With spin–orbit coupling a gap in r²SCAN+rVV10 is usually too narrow, so it needn't be nearer the real one than the gap without.", "r²SCAN+rVV10 can choose the wrong magnetic order, or give one to a crystal that really has none."], "values": {"filled_shells": {"Gd 5d": {"electrons_per_atom": 1.9, "centre_eV": null, "lower_mark_eV": null, "upper_mark_eV": -0.9}, "Gd 4f": {"electrons_per_atom": 7.1, "centre_eV": -5.86, "lower_mark_eV": -5.9, "upper_mark_eV": -5.8}, "Sb 5s": {"electrons_per_atom": 1.7, "centre_eV": -8.53, "lower_mark_eV": -8.9, "upper_mark_eV": -7.8}, "Sb 5p": {"electrons_per_atom": 4.6, "centre_eV": -1.66, "lower_mark_eV": -2.9, "upper_mark_eV": -0.7}}, "shares_within_0.3_eV_of_the_valence_band_top_percent": {"Sb 5p": 76, "Sr 4d": 11, "Gd 5d": 6, "Gd 4f": 3, "the rest": 3}, "shares_within_0.3_eV_of_the_conduction_band_bottom_percent": {"Gd 5d": 36, "Gd 4f": 32, "Sr 4d": 24, "Sb 5p": 3, "the rest": 5}, "shares_of_the_highest_filled_state_percent": {"Sb 5p": 85, "Gd 4f": 5, "Sr 4d": 4, "Gd 5d": 3, "the rest": 3}, "shares_of_the_lowest_empty_state_percent": {"Gd 5d": 49, "Sr 4d": 34, "Gd 4f": 5, "Sb 5p": 2, "the rest": 9}}, "structure": {"cell": {"a": 9.779, "b": 13.711, "c": 8.469, "beta": 124.89}, "sites": [["Sr", "4a", 0, 0.0005, 0], ["Sr", "4a", 0.1027, 0.2484, 0.2142], ["Sr", "4a", 0.3127, 0.181, 0.8472], ["Gd", "4a", 0.0655, 0.429, 0.8516], ["Sb", "4a", 0.2353, 0.3851, 0.6016], ["Sb", "4a", 0.3259, 0.0585, 0.4872], ["Sb", "4a", 0.4267, 0.3091, 0.2232]], "relaxed_in": "r²SCAN+rVV10", "starting_structure": "a guess, made by putting other elements into another crystal's structure, and relaxing or resizing it with learned potentials"}, "ground_state": {"method": "r²SCAN+rVV10", "program": "our DFT code", "energy_above_hull_meV_per_atom": 0, "magnetic_order": "antiferromagnetic"}, "notes_on_the_results": {"notes": ["Part of Gd 5d lies far down, among the s bands, which pull its lower mark down to −7.1 eV, and can pull its centre too, which comes out at −2.17 eV, so neither is given as a value."]}, "run_times": {"this_property": ["Our DFT code, r²SCAN+rVV10 single point with density of states, 2 runs (14 atoms, 5×5×5 k-mesh, 8×8×8 k-mesh for the density of states, spin-polarised): 19 min each on 16 vCPUs (Intel Xeon).", "Of these, the runs added for the analysis of the shells (methods run: r²SCAN+rVV10) used 5.0 vCPU-hours.", "Of these, the runs added for the analysis of the band edges (methods run: r²SCAN+rVV10) used 5.1 vCPU-hours.", "A calculation may also rest on runs that weren't added for it."]}}